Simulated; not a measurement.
{"series": "Adsorption of compounds of Al on 4H-SiC(0001), with one OH on each top Si atom, beyond DFT", "what_changes": "the ligands", "about": "These values are gathered from the members' own records, and the series may have further members that aren't given here. A pair of members is compared in the methods that have both. The methods disagree on it if two put it in opposite orders, each by more than any stated margin, and it's otherwise too close to tell if one is within that margin. Signs are counted likewise. A percentage is null where the mean size is within the margin. Agreement between methods doesn't show that they're right.", "quantities": [{"quantity": "adsorption energy, in eV", "methods_and_checks": ["Plane-wave PAW DFT, with one adsorbate in a periodic slab's cell. A learned potential proposed the poses, r²SCAN+rVV10 relaxed the best, and the other functionals took its lowest structure, which they relaxed again on metals and left as it was elsewhere, so another form may be lower in them. Each value is for the lowest structure found in which the adsorbate stays whole, counted from the clean slab and the free adsorbate, and is negative for binding. A member that reacted in every start, or in effect in its lowest structure, is missing. Reactions weren't searched for and no barrier was calculated, so a member with no remark on a lower product may be only metastable too. Members can also differ in their cell, as each one's coverage shows, and unlike surfaces in their slab's thickness and in how fully they're ended. The methods beyond DFT are single points on r²SCAN+rVV10's structures. The RPA takes the whole slab and PBEsol's orbitals, and rSE adds renormalised single excitations. A CCSD(T)-corrected value is RPA+rSE's on the slab, or failing that r²SCAN+rVV10's, plus CCSD(T)'s difference from it on a capped cluster."], "members": [{"member": "AlCl3", "note": "1.0 per nm²; Al bonded to the surface's O at 2.04 Å, hydrogen-bonded; counted from the monomer, though its vapour can be largely dimers; in r²SCAN+rVV10 its class is unchecked against measurements; in RPA+rSE its class is unchecked against measurements", "RPA+rSE": -1.62, "RPA": -1.37, "r²SCAN+rVV10": -1.77, "rev-vdW-DF2": -1.51, "RPBE-D3": -1.25, "HSE06-D3": -1.84, "ωB97M-V": -1.74}, {"member": "AlMe2Cl", "note": "1.0 per nm²; Al bonded to the surface's O at 2.00 Å, hydrogen-bonded; counted from the monomer, though its vapour can be largely dimers; in r²SCAN+rVV10 its class is unchecked against measurements; in CCSD(T) its class is unchecked against measurements", "CCSD(T)-corrected": -0.9, "RPA+rSE": -0.93, "RPA": -0.76, "r²SCAN+rVV10": -1.03, "rev-vdW-DF2": -0.86, "RPBE-D3": -0.76, "HSE06-D3": -1.06, "ωB97M-V": -1.01}, {"member": "AlMe3", "note": "1.0 per nm²; Al bonded to the surface's O at 2.06 Å; counted from the monomer, though its vapour can be largely dimers; in r²SCAN+rVV10 its class is unchecked against measurements; in CCSD(T) its class is unchecked against measurements", "CCSD(T)-corrected": -0.7, "RPA+rSE": -0.73, "RPA": -0.56, "r²SCAN+rVV10": -0.83, "rev-vdW-DF2": -0.64, "RPBE-D3": -0.57, "HSE06-D3": -0.82, "ωB97M-V": -0.82}], "agreement": {"margin": 0.05, "all methods": {"on_each_member's_sign": {"agree": 3, "disagree": 0}, "on_each_pair's_order": {"agree": 3, "disagree": 0}}, "RPA against RPA+rSE": {"on_each_member's_sign": {"agree": 3, "disagree": 0}, "on_each_pair's_order": {"agree": 3, "disagree": 0}, "mean_difference": 0.197, "mean_absolute_difference_as_percent_of_the_mean_size": 18.0, "mean_absolute_difference_in_changes_between_members_as_percent_of_their_mean_size": 9.0}, "r²SCAN+rVV10 against RPA+rSE": {"on_each_member's_sign": {"agree": 3, "disagree": 0}, "on_each_pair's_order": {"agree": 3, "disagree": 0}, "mean_difference": -0.117, "mean_absolute_difference_as_percent_of_the_mean_size": 10.7, "mean_absolute_difference_in_changes_between_members_as_percent_of_their_mean_size": 5.6}, "rev-vdW-DF2 against RPA+rSE": {"on_each_member's_sign": {"agree": 3, "disagree": 0}, "on_each_pair's_order": {"agree": 3, "disagree": 0}, "mean_difference": 0.09, "mean_absolute_difference_as_percent_of_the_mean_size": 8.2, "mean_absolute_difference_in_changes_between_members_as_percent_of_their_mean_size": 4.5}, "RPBE-D3 against RPA+rSE": {"on_each_member's_sign": {"agree": 3, "disagree": 0}, "on_each_pair's_order": {"agree": 3, "disagree": 0}, "mean_difference": 0.233, "mean_absolute_difference_as_percent_of_the_mean_size": 21.3, "mean_absolute_difference_in_changes_between_members_as_percent_of_their_mean_size": 23.6}, "HSE06-D3 against RPA+rSE": {"on_each_member's_sign": {"agree": 3, "disagree": 0}, "on_each_pair's_order": {"agree": 3, "disagree": 0}, "mean_difference": -0.147, "mean_absolute_difference_as_percent_of_the_mean_size": 13.4, "mean_absolute_difference_in_changes_between_members_as_percent_of_their_mean_size": 14.6}, "ωB97M-V against RPA+rSE": {"on_each_member's_sign": {"agree": 3, "disagree": 0}, "on_each_pair's_order": {"agree": 3, "disagree": 0}, "mean_difference": -0.0967, "mean_absolute_difference_as_percent_of_the_mean_size": 8.8, "mean_absolute_difference_in_changes_between_members_as_percent_of_their_mean_size": 4.5}, "CCSD(T)-corrected against RPA+rSE": {"on_each_member's_sign": {"agree": 2, "disagree": 0}, "on_each_pair's_order": {"agree": 1, "disagree": 0}, "mean_difference": 0.03, "mean_absolute_difference_as_percent_of_the_mean_size": 3.6, "mean_absolute_difference_in_changes_between_members_as_percent_of_their_mean_size": 0.0}}}]}